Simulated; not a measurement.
{"material": "Pmmn Cu₃Sn(021) on Pnma Sb₂Se₃(100)", "family": "metals on semiconductors and insulators", "design": {"substrate": "Sb2Se3", "film": "Cu3Sn", "fit": 1}, "method": "One abrupt interface between two stoichiometric slabs in vacuum, at 0 K, with the film strained to the substrate. Indices are on the axes of each space group's standard setting. Each crystal was relaxed beforehand in r²SCAN+rVV10 in VASP. The learned potential PET-MAD ranked its faces and endings, and with D3 chose the arrangement, and but for magnetic metals and some other magnets set the film's thinning and inner displacements and each slab's far face, which DFT holds as they are. r²SCAN+rVV10 in our DFT code (PAW, 480 eV, dipole correction) relaxed up to 6 Å on each side of the interface, and the same atoms of each slab alone, for up to three pairs of endings. The values are those of the pair with the highest work of separation less the cost of its two cuts, which is the potential's less what the bare slabs gain in DFT. Band edges are those of the unstrained bulk crystals in HSE06, plus any spin–orbit shift from r²SCAN in VASP, lined up by the atoms' potentials in each slab's middle, and followed to the interface along any field there.", "check_against_measurements": {"summary": "The barriers were compared with published measurements on 249 pairs, whatever face was measured and with a pair's two barriers related by its measured gap, and were 0.45 eV off for electrons and 0.53 for holes (root mean square), with the largest misses on wide gaps. Their differences between two substrates under one metal beat predicting none, though for electrons only narrowly without the gaps of over 5 eV, but those between two metals on one substrate didn't: they were 0.44 eV off against 0.38, though 70% of those measured at 0.2 eV or more had the right sign. The works were compared with those of 62 pairs, mostly from liquid drops on ceramics or glass and then raised by 28% (the median by which the solid metals' calculated surface energies exceed their liquids' measured surface tensions), and were 0.76 J/m² too high on average, most of all on nitrides, SiC and diamond, and their differences were worse than predicting none (1.04 against 0.54 J/m²). The dipole is unchecked. Where two metals' barriers were calculated to differ by 0.65 eV or more, the measured difference was typically a third of that, so a ranking of metals is the calculation's, and may not hold in real contacts. The 25 electron barriers that were calculated at 0.6 eV or less, with 1.5 eV or more for holes, were 0.5 eV too low on average. About a fifth of the library was added after this comparison: most of its magnets, ordered alloys and semimetals, every crystal of over 24 atoms, and those with Pr, Nd or a noble gas. Eleven electron barriers with those metals, seven of them Cr's, were then 0.77 eV off, or 0.43 without Cr on BN, which was 2.2 eV too low. Three more were stopped unfinished.", "properties": {"electron barrier": {"bar": "missed, with an error in a change of substrate of 0.63 eV, against a bar of 0.40 and 1.31 for predicting no change", "least_change_taken_as_resolved": "0.65 eV"}, "hole barrier": {"bar": "missed, with an error in a change of substrate of 0.80 eV, against a bar of 0.40 and 1.71 for predicting no change", "least_change_taken_as_resolved": "0.8 eV"}}, "failed": {"a barrier's change between two metals on one substrate": "an error of 0.44 eV, against a bar of 0.40 and 0.38 for predicting no change", "work of separation": "an error in a change of 1.04 J/m², against a bar of 0.45 and 0.54 for predicting no change"}}, "known_limit": "Against measurements of liquid metals on crystals with a gap, this method's works of separation did worse than predicting no change. They are those of ideal, clean faces, and can be many times the measured ones, above all on diamond, SiC and nitrides.", "warnings": ["Nothing tests how far the two crystals would react in time, or whether this interface could be grown. Other faces, endings or oxygen contents can give very different values."], "caution": "Some of these results are doubtful; see the notes after them.", "substrate": {"formula": "Sb2Se3", "space_group": "Pnma", "lattice_lengths_A": [11.993, 3.991, 11.636], "face": "(100)", "cells_in_the_ending": 1, "outer_planes_before_relaxing": "Se, SbSe at 0.9 Å, SbSe at 2.0 Å, SbSe at 3.0 Å", "on_the_relaxed_bare_face": "each element's outermost atom lies at a depth of 0.0 Å for Se and 0.9 Å for Sb", "hse06_gap_eV": 1.34, "r2scan_rvv10_gap_without_spin_orbit_coupling_eV": 1.12, "spin_orbit_coupling_included": true, "bare_ionisation_energy_eV": 5.48, "bare_electron_affinity_eV": 4.13}, "film": {"formula": "Cu3Sn", "space_group": "Pmmn", "lattice_lengths_A": [4.282, 5.459, 4.757], "face": "(021)", "cells_in_the_ending": 1, "outer_planes_before_relaxing": "Cu₃Sn, Cu₃Sn at 0.9 Å, Cu₃Sn at 2.4 Å", "on_the_relaxed_bare_face": "each element's outermost atom lies at a depth of 0.0 Å for Sn and 0.2 Å for Cu", "note": "The lattice lengths are the unstrained crystal's, and the bare levels the strained film's.", "bare_work_function_eV": 4.49}, "fit": "3 cells of Cu₃Sn(021) on 3 of Sb₂Se₃(100), with [11-2] along [010], in 139.3 Å² and 240 atoms; the film is strained by +3.4% and −4.4% in the plane and +0.8% along its normal", "values": {"electron_barrier_eV": 0.5, "hole_barrier_eV": 0.84, "work_of_separation_J_per_m2": 0.66, "shortest_distance_across_A": 2.41, "interface_dipole_eV": -0.14}, "standard_errors": {}, "definitions": {"electron_barrier_eV": "The substrate's conduction edge less the Fermi level.", "hole_barrier_eV": "The Fermi level less the substrate's valence edge.", "work_of_separation_J_per_m2": "The energy to part the interface into two relaxed slabs, with the film still strained.", "shortest_distance_across_A": "The shortest distance between an atom of the substrate and one of the film.", "interface_dipole_eV": "How far joining raises the film's levels against the substrate's, from where a common vacuum level puts them."}, "search": ["the learned potential PET-MAD, with D3's dispersion, relaxed 32 placings, and has a work of separation of 0.80 J/m² for this one", "Sb₂Se₃ ends, before relaxing and in one cell of its face, in Se, SbSe at 0.9 Å, SbSe at 2.0 Å, SbSe at 3.0 Å", "Cu₃Sn ends, before relaxing and in one cell of its face, in Cu₃Sn, Cu₃Sn at 0.9 Å, Cu₃Sn at 2.4 Å"], "other_endings": [], "bonding": "shortest distance across 2.41 Å (Cu–Se, the film's atom first); contacts within 1.17 times their covalent radii and 0.7 Å of both atoms' shortest: Cu–Se 5.7 per nm² at 2.41–2.72 Å, Cu–Sb 4.3 per nm² at 2.53–2.96 Å, Sn–Se 0.7 per nm² at 2.67 Å, Sn–Sb 0.7 per nm² at 3.14 Å", "structure": {"cell_A": [[-11.974, 0.0, 0.0], [-3.991, -11.636, 0.0], [0.0, 0.0, 50.4]], "symbols": "Se Sb Se Se Sb Sb Se Se Sb Se Se Sb Se Se Sb Sb Se Se Sb Se Se Sb Se Se Sb Sb Se Se Sb Se Se Sb Se Se Sb Sb Se Se Sb Se Se Sb Se Se Sb Sb Se Se Sb Se Se Sb Se Se Sb Sb Se Se Sb Se Se Sb Se Se Sb Sb Se Se Sb Se Se Sb Se Se Sb Sb Se Se Sb Se Se Sb Se Se Sb Sb Se Se Sb Se Se Sb Se Se Sb Sb Se Se Sb Se Se Sb Se Se Sb Sb Se Se Sb Se Se Sb Se Se Sb Sb Se Se Sb Se Cu Cu Sn Cu Cu Sn Cu Cu Cu Cu Sn Cu Cu Sn Cu Cu Cu Cu Sn Cu Cu Sn Cu Cu Cu Cu Sn Cu Cu Sn Cu Cu Cu Cu Sn Cu Cu Sn Cu Cu Cu Cu Sn Cu Cu Sn Cu Cu Cu Cu Sn Cu Cu Sn Cu Cu Cu Cu Sn Cu Cu Sn Cu Cu Cu Cu Sn Cu Cu Sn Cu Cu Cu Cu Sn Cu Cu Sn Cu Cu Cu Cu Sn Cu Cu Sn Cu Cu Cu Cu Sn Cu Cu Sn Cu Cu Cu Cu Sn Cu Cu Sn Cu Cu Cu Cu Sn Cu Cu Sn Cu Cu Cu Cu Sn Cu Cu Sn Cu Cu", "substrate_atoms": 120, "positions_from_the_learned_potential_A": [[-10.98, -9.42, 7.54], [-8.99, -11.11, 8.41], [-8.99, -6.36, 8.36], [-10.98, -1.55, 9.54], [-10.98, -7.59, 9.6], [-8.99, -3.76, 10.52], [-8.98, -10.14, 10.79], [-10.98, -5.22, 11.62], [-10.98, -0.42, 11.86], [-8.98, -2.25, 12.69], [-10.98, -8.07, 13.64], [-8.98, -6.26, 14.42], [-8.98, -11.0, 14.64], [-10.98, -4.33, 15.52], [-10.98, -9.64, 15.81], [-8.98, -2.0, 16.52], [-8.98, -7.3, 16.81], [-10.98, -0.63, 17.69], [-10.98, -5.38, 17.91], [-8.98, -3.57, 18.69], [-10.98, -9.39, 19.64], [-8.98, -11.2, 20.42], [-8.98, -6.45, 20.63], [-10.98, -1.49, 21.52], [-10.98, -7.81, 21.8], [-8.98, -3.82, 22.52], [-8.98, -10.15, 22.8], [-10.98, -5.18, 23.69], [-10.98, -0.44, 23.9], [-8.98, -2.25, 24.68], [-11.01, -8.01, 25.62], [-9.09, -5.87, 26.45], [-9.0, -10.93, 26.68], [-10.93, -4.44, 27.66], [-10.87, -9.36, 27.8], [-8.99, -1.43, 28.56], [-8.86, -7.41, 28.63], [-10.93, -0.39, 30.05], [-10.64, -7.44, 31.23], [-8.78, -3.65, 31.19], [-6.99, -9.42, 7.54], [-5.0, -11.11, 8.41], [-5.0, -6.36, 8.36], [-6.99, -1.55, 9.54], [-6.99, -7.59, 9.6], [-4.99, -3.76, 10.52], [-4.99, -10.14, 10.79], [-6.99, -5.22, 11.62], [-6.99, -0.42, 11.86], [-4.99, -2.25, 12.69], [-6.99, -8.07, 13.64], [-4.99, -6.26, 14.42], [-4.99, -11.0, 14.64], [-6.99, -4.33, 15.52], [-6.99, -9.64, 15.81], [-4.99, -2.0, 16.52], [-4.99, -7.3, 16.81], [-6.99, -0.63, 17.69], [-6.99, -5.38, 17.91], [-4.99, -3.57, 18.69], [-6.99, -9.39, 19.64], [-4.99, -11.2, 20.42], [-4.99, -6.45, 20.63], [-6.99, -1.49, 21.52], [-6.99, -7.81, 21.8], [-4.99, -3.82, 22.52], [-4.99, -10.15, 22.8], [-6.99, -5.18, 23.69], [-6.99, -0.44, 23.9], [-4.99, -2.25, 24.68], [-6.88, -8.16, 25.51], [-4.96, -6.42, 26.24], [-4.91, -11.16, 26.82], [-7.08, -4.24, 27.41], [-6.97, -9.42, 27.77], [-5.05, -1.56, 28.44], [-5.02, -7.37, 28.72], [-7.01, -0.49, 30.06], [-7.02, -5.38, 29.76], [-4.98, -3.68, 30.26], [-14.97, -9.42, 7.54], [-12.98, -11.11, 8.41], [-12.98, -6.36, 8.36], [-2.99, -1.55, 9.54], [-3.0, -7.59, 9.6], [-12.98, -3.76, 10.52], [-12.97, -10.14, 10.79], [-3.0, -5.22, 11.62], [-3.0, -0.42, 11.86], [-1.0, -2.25, 12.69], [-2.99, -8.07, 13.64], [-12.97, -6.26, 14.42], [-12.97, -11.0, 14.64], [-2.99, -4.33, 15.52], [-14.97, -9.64, 15.81], [-1.0, -2.0, 16.52], [-12.97, -7.3, 16.81], [-2.99, -0.63, 17.69], [-2.99, -5.38, 17.91], [-12.97, -3.57, 18.69], [-14.97, -9.39, 19.64], [-12.97, -11.2, 20.42], [-12.97, -6.45, 20.63], [-2.99, -1.49, 21.52], [-2.99, -7.81, 21.8], [-12.97, -3.82, 22.52], [-12.97, -10.15, 22.8], [-2.99, -5.18, 23.69], [-2.99, -0.44, 23.9], [-1.0, -2.25, 24.68], [-2.99, -8.14, 25.58], [-12.8, -5.94, 26.5], [-12.94, -11.03, 26.8], [-2.91, -4.31, 27.54], [-14.93, -9.38, 27.85], [-0.97, -1.59, 28.58], [-12.99, -7.36, 28.74], [-3.05, -0.57, 29.91], [-2.84, -5.56, 29.81], [-13.03, -3.8, 30.76], [-2.15, -5.98, 42.64], [-11.19, -7.03, 42.55], [-8.56, -7.99, 42.86], [-5.95, -8.95, 42.55], [-5.36, -11.35, 42.04], [-13.31, -8.45, 42.32], [-10.66, -9.4, 42.01], [-7.8, -10.46, 41.96], [-10.02, -7.47, 40.45], [-7.24, -8.48, 40.38], [-4.58, -9.45, 40.31], [-12.56, -6.54, 40.41], [-11.98, -8.93, 39.78], [-9.3, -9.91, 39.71], [-6.7, -10.86, 39.63], [-14.37, -8.06, 39.64], [-6.08, -8.9, 38.12], [-13.82, -6.08, 38.09], [-11.19, -7.03, 38.06], [-8.54, -8.01, 38.04], [-7.94, -10.41, 37.33], [-5.26, -11.37, 37.39], [-13.29, -8.46, 37.37], [-10.39, -9.52, 37.25], [-12.68, -6.5, 35.8], [-9.81, -7.54, 35.75], [-7.25, -8.48, 35.63], [-4.52, -9.47, 35.66], [-14.56, -8.02, 35.08], [-11.93, -9.03, 35.06], [-9.29, -9.94, 34.95], [-6.47, -10.95, 34.99], [-8.7, -7.95, 33.33], [-5.79, -9.04, 33.42], [-13.82, -6.11, 33.32], [-11.21, -7.01, 33.66], [-10.5, -9.52, 32.73], [-7.88, -10.46, 32.5], [-5.21, -11.37, 32.91], [-12.88, -8.52, 32.56], [-3.48, -9.85, 42.64], [-12.52, -10.91, 42.55], [-5.89, -0.24, 42.86], [-3.29, -1.19, 42.55], [-2.7, -3.59, 42.04], [-10.65, -0.69, 42.32], [-8.0, -1.65, 42.01], [-5.14, -2.71, 41.96], [-11.35, -11.35, 40.45], [-4.58, -0.72, 40.38], [-1.92, -1.69, 40.31], [-13.89, -10.42, 40.41], [-9.32, -1.17, 39.78], [-6.64, -2.16, 39.71], [-4.04, -3.1, 39.63], [-11.71, -0.3, 39.64], [-3.42, -1.14, 38.12], [-15.15, -9.96, 38.09], [-12.53, -10.91, 38.06], [-5.88, -0.25, 38.04], [-5.29, -2.65, 37.37], [-2.6, -3.62, 37.38], [-10.61, -0.7, 37.33], [-7.76, -1.75, 37.22], [-14.06, -10.36, 35.8], [-11.15, -11.45, 35.74], [-4.58, -0.77, 35.67], [-1.83, -1.71, 35.73], [-11.9, -0.19, 35.09], [-9.28, -1.17, 34.86], [-6.74, -2.13, 34.88], [-3.65, -3.25, 34.92], [-6.05, -0.2, 33.4], [-3.06, -1.26, 33.48], [-15.05, -9.94, 33.15], [-12.46, -10.95, 33.21], [-7.79, -1.67, 32.35], [-5.15, -2.63, 32.7], [-2.52, -3.63, 32.74], [-10.36, -0.8, 32.38], [-0.82, -2.1, 42.64], [-9.85, -3.15, 42.55], [-7.22, -4.12, 42.86], [-4.62, -5.07, 42.55], [-4.03, -7.47, 42.04], [-11.98, -4.57, 42.32], [-9.33, -5.53, 42.01], [-6.47, -6.58, 41.96], [-8.69, -3.59, 40.45], [-5.91, -4.6, 40.38], [-3.25, -5.57, 40.31], [-11.22, -2.66, 40.41], [-10.65, -5.05, 39.78], [-7.97, -6.03, 39.71], [-5.37, -6.98, 39.63], [-13.04, -4.18, 39.64], [-4.75, -5.02, 38.12], [-12.49, -2.2, 38.09], [-9.86, -3.15, 38.06], [-7.21, -4.13, 38.04], [-6.61, -6.52, 37.32], [-3.94, -7.51, 37.39], [-11.96, -4.57, 37.35], [-9.06, -5.62, 37.23], [-11.36, -2.58, 35.83], [-8.5, -3.64, 35.7], [-5.9, -4.57, 35.65], [-3.15, -5.62, 35.75], [-13.21, -4.11, 35.03], [-10.59, -5.01, 35.04], [-7.97, -6.02, 34.91], [-5.1, -7.07, 35.01], [-7.35, -4.06, 33.35], [-4.43, -5.14, 33.48], [-12.42, -2.17, 33.31], [-9.92, -3.18, 33.3], [-9.19, -5.64, 32.64], [-6.5, -6.61, 32.6], [-3.93, -7.51, 32.85], [-11.56, -5.02, 32.19]], "relaxed_positions_A": [[-10.98, -9.42, 7.54], [-8.99, -11.11, 8.41], [-8.99, -6.36, 8.36], [-10.98, -1.55, 9.54], [-10.98, -7.59, 9.6], [-8.99, -3.76, 10.52], [-8.98, -10.14, 10.79], [-10.98, -5.22, 11.62], [-10.98, -0.42, 11.86], [-8.98, -2.25, 12.69], [-10.98, -8.07, 13.64], [-8.98, -6.26, 14.42], [-8.98, -11.0, 14.64], [-10.98, -4.33, 15.52], [-10.98, -9.64, 15.81], [-8.98, -2.0, 16.52], [-8.98, -7.3, 16.81], [-10.98, -0.63, 17.69], [-10.98, -5.38, 17.91], [-8.98, -3.57, 18.69], [-10.98, -9.39, 19.64], [-8.98, -11.2, 20.42], [-8.98, -6.45, 20.63], [-10.98, -1.49, 21.52], [-10.98, -7.81, 21.8], [-8.98, -3.82, 22.52], [-8.98, -10.15, 22.8], [-10.98, -5.18, 23.69], [-10.98, -0.44, 23.9], [-8.98, -2.25, 24.68], [-11.01, -8.02, 25.59], [-9.09, -5.9, 26.43], [-9.0, -10.91, 26.66], [-10.93, -4.46, 27.65], [-10.85, -9.33, 27.79], [-8.99, -1.41, 28.5], [-8.86, -7.39, 28.63], [-10.94, -0.45, 30.03], [-10.68, -7.4, 31.26], [-8.79, -3.68, 31.21], [-6.99, -9.42, 7.54], [-5.0, -11.11, 8.41], [-5.0, -6.36, 8.36], [-6.99, -1.55, 9.54], [-6.99, -7.59, 9.6], [-4.99, -3.76, 10.52], [-4.99, -10.14, 10.79], [-6.99, -5.22, 11.62], [-6.99, -0.42, 11.86], [-4.99, -2.25, 12.69], [-6.99, -8.07, 13.64], [-4.99, -6.26, 14.42], [-4.99, -11.0, 14.64], [-6.99, -4.33, 15.52], [-6.99, -9.64, 15.81], [-4.99, -2.0, 16.52], [-4.99, -7.3, 16.81], [-6.99, -0.63, 17.69], [-6.99, -5.38, 17.91], [-4.99, -3.57, 18.69], [-6.99, -9.39, 19.64], [-4.99, -11.2, 20.42], [-4.99, -6.45, 20.63], [-6.99, -1.49, 21.52], [-6.99, -7.81, 21.8], [-4.99, -3.82, 22.52], [-4.99, -10.15, 22.8], [-6.99, -5.18, 23.69], [-6.99, -0.44, 23.9], [-4.99, -2.25, 24.68], [-6.9, -8.16, 25.51], [-4.98, -6.39, 26.26], [-4.92, -11.13, 26.78], [-7.04, -4.28, 27.38], [-6.97, -9.44, 27.77], [-5.06, -1.54, 28.42], [-5.02, -7.38, 28.7], [-7.03, -0.51, 30.07], [-7.0, -5.32, 29.8], [-4.94, -3.65, 30.26], [-14.97, -9.42, 7.54], [-12.98, -11.11, 8.41], [-12.98, -6.36, 8.36], [-2.99, -1.55, 9.54], [-3.0, -7.59, 9.6], [-12.98, -3.76, 10.52], [-12.97, -10.14, 10.79], [-3.0, -5.22, 11.62], [-3.0, -0.42, 11.86], [-1.0, -2.25, 12.69], [-2.99, -8.07, 13.64], [-12.97, -6.26, 14.42], [-12.97, -11.0, 14.64], [-2.99, -4.33, 15.52], [-14.97, -9.64, 15.81], [-1.0, -2.0, 16.52], [-12.97, -7.3, 16.81], [-2.99, -0.63, 17.69], [-2.99, -5.38, 17.91], [-12.97, -3.57, 18.69], [-14.97, -9.39, 19.64], [-12.97, -11.2, 20.42], [-12.97, -6.45, 20.63], [-2.99, -1.49, 21.52], [-2.99, -7.81, 21.8], [-12.97, -3.82, 22.52], [-12.97, -10.15, 22.8], [-2.99, -5.18, 23.69], [-2.99, -0.44, 23.9], [-1.0, -2.25, 24.68], [-3.0, -8.14, 25.57], [-12.8, -5.92, 26.44], [-12.93, -11.01, 26.77], [-2.93, -4.35, 27.48], [-14.93, -9.37, 27.84], [-0.97, -1.59, 28.51], [-12.97, -7.35, 28.68], [-3.04, -0.59, 29.89], [-2.8, -5.55, 29.78], [-13.02, -3.79, 30.73], [-2.17, -5.97, 42.7], [-11.2, -7.03, 42.6], [-8.57, -7.99, 42.91], [-5.97, -8.94, 42.6], [-5.38, -11.34, 42.1], [-13.33, -8.44, 42.37], [-10.68, -9.4, 42.06], [-7.82, -10.46, 42.02], [-10.04, -7.46, 40.5], [-7.26, -8.47, 40.43], [-4.6, -9.44, 40.36], [-12.57, -6.54, 40.46], [-12.0, -8.93, 39.83], [-9.31, -9.91, 39.76], [-6.72, -10.85, 39.69], [-14.39, -8.06, 39.69], [-6.1, -8.9, 38.18], [-13.84, -6.07, 38.14], [-11.21, -7.03, 38.11], [-8.56, -8.0, 38.09], [-7.96, -10.41, 37.39], [-5.28, -11.37, 37.4], [-13.32, -8.44, 37.4], [-10.4, -9.52, 37.28], [-12.69, -6.5, 35.81], [-9.79, -7.57, 35.81], [-7.2, -8.49, 35.65], [-4.52, -9.47, 35.64], [-14.55, -8.03, 35.08], [-11.94, -9.06, 35.08], [-9.27, -9.95, 35.01], [-6.47, -10.96, 34.96], [-8.7, -7.94, 33.4], [-5.79, -9.04, 33.39], [-13.83, -6.11, 33.31], [-11.16, -7.02, 33.72], [-10.5, -9.5, 32.74], [-7.92, -10.44, 32.54], [-5.21, -11.38, 32.88], [-12.88, -8.51, 32.58], [-3.5, -9.85, 42.7], [-12.53, -10.9, 42.6], [-5.91, -0.23, 42.91], [-3.31, -1.19, 42.6], [-2.72, -3.58, 42.1], [-10.67, -0.69, 42.37], [-8.02, -1.64, 42.06], [-5.16, -2.7, 42.02], [-11.37, -11.34, 40.5], [-4.6, -0.72, 40.43], [-1.94, -1.68, 40.36], [-13.9, -10.42, 40.46], [-9.34, -1.17, 39.83], [-6.65, -2.15, 39.76], [-4.06, -3.1, 39.69], [-11.73, -0.3, 39.69], [-3.44, -1.14, 38.18], [-15.17, -9.95, 38.14], [-12.54, -10.91, 38.11], [-5.89, -0.25, 38.09], [-5.32, -2.65, 37.44], [-2.63, -3.61, 37.39], [-10.64, -0.69, 37.39], [-7.75, -1.76, 37.26], [-14.09, -10.35, 35.84], [-11.12, -11.46, 35.78], [-4.55, -0.8, 35.7], [-1.81, -1.72, 35.69], [-11.89, -0.18, 35.1], [-9.28, -1.15, 34.9], [-6.73, -2.14, 34.94], [-3.64, -3.27, 34.88], [-6.07, -0.2, 33.45], [-3.06, -1.27, 33.44], [-15.05, -9.94, 33.15], [-12.47, -10.96, 33.18], [-7.84, -1.67, 32.39], [-5.18, -2.62, 32.71], [-2.54, -3.63, 32.69], [-10.35, -0.81, 32.38], [-0.84, -2.09, 42.7], [-9.87, -3.15, 42.6], [-7.24, -4.11, 42.91], [-4.64, -5.07, 42.6], [-4.05, -7.46, 42.1], [-12.0, -4.56, 42.37], [-9.35, -5.52, 42.06], [-6.49, -6.58, 42.02], [-8.71, -3.58, 40.5], [-5.93, -4.59, 40.43], [-3.27, -5.56, 40.36], [-11.24, -2.66, 40.46], [-10.67, -5.05, 39.83], [-7.98, -6.03, 39.76], [-5.39, -6.98, 39.69], [-13.06, -4.18, 39.69], [-4.77, -5.02, 38.18], [-12.51, -2.19, 38.14], [-9.88, -3.15, 38.11], [-7.23, -4.12, 38.09], [-6.63, -6.52, 37.39], [-3.96, -7.51, 37.4], [-12.0, -4.56, 37.39], [-9.05, -5.62, 37.27], [-11.38, -2.56, 35.86], [-8.47, -3.64, 35.75], [-5.87, -4.59, 35.68], [-3.13, -5.63, 35.74], [-13.2, -4.11, 35.05], [-10.59, -5.0, 35.09], [-7.98, -6.02, 34.96], [-5.07, -7.08, 34.98], [-7.34, -4.07, 33.37], [-4.45, -5.14, 33.46], [-12.4, -2.19, 33.31], [-9.89, -3.16, 33.35], [-9.22, -5.63, 32.66], [-6.54, -6.61, 32.62], [-3.93, -7.52, 32.83], [-11.6, -4.96, 32.29]], "largest_force_eV_per_A": 0.028}, "notes_on_the_results": {"warnings": ["The joined cell has rearranged, moving an atom of Sb in Sb₂Se₃ by 2.5 Å, and another search could end elsewhere.", "The crystals have begun to react or mix, and the values include that. These atoms have lost at least half of their shortest bonds to their own crystal, and are bonded to the other: 1 Sb of Sb₂Se₃ (from Se to Cu) and 1 Se of Sb₂Se₃ (from Sb to Cu)."]}, "run_times": ["structure search with the learned potential PET-MAD and D3 (240 atoms): 660 s on 16 vCPUs (AMD EPYC).", "r²SCAN+rVV10 potentials and edges of a bulk crystal in our DFT code (20 atoms): 27 s on 16 vCPUs (AMD EPYC).", "HSE06 band edges of a bulk crystal in our DFT code (20 atoms): 43 s on 16 vCPUs (AMD EPYC).", "r²SCAN+rVV10 relaxation of a slab in our DFT code, 3 runs (120 to 240 atoms): 301 to 2,841 s each on 16 vCPUs (Intel Xeon).", "r²SCAN+rVV10 single point of a slab in our DFT code (240 atoms): 482 s on 60 vCPUs (Intel Xeon).", "r²SCAN+rVV10 single point of a slab in our DFT code, 2 runs (120 atoms): 246 to 249 s each on 16 vCPUs (Intel Xeon)."]}